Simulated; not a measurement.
{"material": "amorphous Si₉₅Ti₅ oxynitride with 12% N", "family": "silicate, aluminate and oxynitride glasses", "design": {"Al": 0, "Mg": 0, "Sr": 0, "La": 0, "Y": 0, "Sc": 0, "Ta": 0, "Ti": 5, "nitrogen": 12}, "nominal_atomic_percent": {"Si": 32.91, "Ti": 1.73, "O": 57.52, "N": 7.84}, "method": "One small cell of this glass, which a learned potential quenched from the melt. r²SCAN in the DFT code relaxed the atoms without spin, in a cell whose volume the potential had set, and HSE06 was run on the result. A gap lies between a cell's highest filled and lowest empty levels at Γ, so tail and defect states count. The formation energy is from the elements' crystals and O₂ and N₂ molecules, with no correction. The quench is many orders of magnitude faster than any real melt's, and the glass has no hydrogen or pores, so a deposited film may be denser or lighter. This composition may crystallise, unmix or lose nitrogen when it is really melted.", "check_against_measurements": "None of these values has been checked against measurements.", "atoms_in_the_cell": {"N": 6, "O": 45, "Si": 26, "Ti": 1}, "shows_crystalline_order": false, "formation_energy_ev_per_atom": -2.621, "r2scan_gap_ev": 1.589, "hse06_gap_ev": 2.786, "relaxation": {"converged": true, "steps": 9, "energy_change_ev": -0.113, "largest_force_left_ev_per_angstrom": 0.023}, "structure_from_the_learned_potential": {"cubic_cell_side_angstrom": 10.396, "positions_angstrom": {"N": [[8.831, 5.351, 0.892], [4.045, 4.829, 6.256], [7.616, 6.811, 8.824], [9.159, 3.953, 3.38], [6.607, 7.01, 0.673], [5.59, 1.751, 9.18]], "O": [[2.624, 1.684, 8.65], [9.331, 3.487, 5.948], [1.606, 2.438, 1.134], [6.108, 3.269, 7.097], [2.222, 0.14, 5.098], [7.07, 0.226, 7.242], [1.036, 6.033, 2.218], [3.64, 0.897, 0.479], [4.217, 8.895, 5.182], [6.357, 9.336, 9.404], [6.882, 4.282, 9.581], [0.81, 10.246, 7.72], [4.388, 4.235, 8.866], [5.01, 6.64, 7.99], [4.327, 2.924, 2.099], [9.238, 2.598, 1.058], [6.815, 8.093, 6.622], [2.419, 6.008, 8.27], [3.667, 6.726, 1.845], [6.882, 9.72, 4.745], [6.224, 1.401, 3.133], [8.556, 9.049, 0.009], [8.448, 1.426, 4.515], [0.595, 6.47, 10.151], [0.202, 7.613, 7.942], [0.493, 1.969, 4.29], [0.143, 1.584, 9.516], [6.886, 3.668, 1.924], [6.695, 5.567, 6.305], [1.511, 8.373, 5.998], [5.906, 7.155, 3.894], [2.7, 1.076, 2.932], [9.846, 7.921, 1.797], [8.196, 9.964, 2.523], [5.723, 3.718, 4.384], [1.324, 4.692, 5.859], [10.389, 4.948, 8.038], [9.241, 9.225, 6.285], [5.277, 9.136, 2.661], [0.822, 2.491, 7.185], [2.882, 5.368, 3.897], [4.375, 10.248, 8.282], [2.894, 2.817, 4.864], [2.28, 8.028, 3.613], [10.392, 0.188, 1.292]], "Si": [[8.562, 3.884, 1.877], [2.411, 6.55, 2.895], [10.22, 6.422, 1.185], [9.452, 2.779, 4.457], [0.825, 6.255, 8.581], [9.28, 9.394, 1.422], [5.781, 2.981, 2.897], [0.23, 3.929, 6.788], [1.094, 1.347, 8.256], [5.8, 3.384, 8.709], [7.283, 8.144, 9.921], [5.983, 0.199, 8.467], [2.033, 1.54, 4.33], [0.333, 8.89, 6.983], [6.564, 6.716, 7.456], [0.164, 1.734, 0.721], [7.488, 5.689, 10.202], [5.686, 4.326, 5.913], [5.513, 8.703, 4.221], [3.887, 5.449, 7.866], [3.958, 1.096, 9.296], [7.638, 9.42, 6.312], [2.575, 8.958, 4.931], [3.103, 1.91, 1.633], [2.771, 4.415, 5.196], [7.49, 0.535, 3.603]], "Ti": [[5.368, 7.349, 2.071]]}}, "structure_relaxed_by_dft": {"cubic_cell_side_angstrom": 10.396, "positions_angstrom": {"N": [[8.843, 5.344, 0.894], [4.054, 4.839, 6.255], [7.643, 6.829, 8.818], [9.119, 3.964, 3.41], [6.646, 7.035, 0.683], [5.557, 1.762, 9.135]], "O": [[2.619, 1.637, 8.662], [9.327, 3.462, 5.975], [1.619, 2.43, 1.15], [6.114, 3.299, 7.09], [2.176, 0.142, 5.11], [7.006, 0.231, 7.195], [1.047, 6.008, 2.202], [3.673, 0.908, 0.505], [4.195, 8.914, 5.157], [6.436, 9.377, 9.409], [6.852, 4.33, 9.554], [0.793, 10.233, 7.718], [4.354, 4.225, 8.859], [5.029, 6.618, 8.006], [4.322, 2.931, 2.124], [9.245, 2.587, 1.097], [6.767, 8.109, 6.625], [2.41, 6.022, 8.263], [3.686, 6.685, 1.852], [6.867, 9.701, 4.709], [6.263, 1.418, 3.111], [8.63, 9.037, 0.004], [8.477, 1.389, 4.521], [0.579, 6.509, 10.146], [0.177, 7.599, 7.922], [0.51, 2.025, 4.263], [0.138, 1.559, 9.538], [6.876, 3.694, 1.902], [6.706, 5.586, 6.283], [1.488, 8.356, 5.972], [5.87, 7.167, 3.854], [2.721, 1.052, 2.949], [9.865, 7.912, 1.832], [8.199, 9.96, 2.495], [5.747, 3.733, 4.374], [1.328, 4.67, 5.877], [10.394, 4.932, 8.051], [9.207, 9.221, 6.299], [5.22, 9.14, 2.634], [0.843, 2.476, 7.197], [2.861, 5.361, 3.909], [4.377, 10.185, 8.38], [2.915, 2.811, 4.868], [2.291, 8.023, 3.597], [0.026, 0.186, 1.327]], "Si": [[8.565, 3.89, 1.897], [2.417, 6.531, 2.891], [10.228, 6.42, 1.192], [9.447, 2.791, 4.469], [0.811, 6.253, 8.577], [9.322, 9.387, 1.429], [5.792, 2.99, 2.888], [0.231, 3.912, 6.8], [1.085, 1.332, 8.272], [5.777, 3.406, 8.694], [7.336, 8.163, 9.926], [5.974, 0.201, 8.463], [2.034, 1.554, 4.328], [0.322, 8.882, 6.971], [6.573, 6.71, 7.452], [0.169, 1.733, 0.747], [7.499, 5.702, 10.201], [5.694, 4.345, 5.897], [5.473, 8.706, 4.194], [3.878, 5.454, 7.868], [3.949, 1.073, 9.316], [7.607, 9.422, 6.293], [2.545, 8.968, 4.906], [3.107, 1.902, 1.654], [2.773, 4.406, 5.208], [7.518, 0.536, 3.583]], "Ti": [[5.358, 7.376, 2.05]]}}, "run_times": ["a learned potential's quench at 7 K/ps in LAMMPS, 4 melts to a run, 4 runs (396 to 404 atoms): 4,221 to 6,425 s each on 4 vCPUs (AMD EPYC).", "a learned potential's quench of 6 small cells in LAMMPS (78 atoms): 295 s on 4 vCPUs (AMD EPYC).", "r²SCAN relaxation, 6 runs (78 atoms): 30 to 99 s each on 16 vCPUs (Intel Xeon).", "r²SCAN single point, 6 runs (78 atoms): 7 to 19 s each on 16 vCPUs (Intel Xeon).", "HSE06 single point, 6 runs (78 atoms): 17 to 36 s each on 16 vCPUs (Intel Xeon)."]}